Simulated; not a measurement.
{"title": "Ordered monolayers of R–C≡CH (R = octadecyl) on bare Cu(111)", "method": "Plane-wave PAW DFT in VASP 6.6.1, at 0 K with no vibrations. rev-vdW-DF2 relaxed the structures, and r²SCAN+rVV10, optB88-vdW and BEEF-vdW are single points on those. The three vdW-DFs use VASP's recommended PAW datasets at 500 eV, and r²SCAN+rVV10 harder ones at 600 eV. The single points have real-space projectors, a dipole correction and on a metal a finer mesh of k-points than the relaxations. Smearing is Gaussian, of 0.15 eV on a metal and otherwise 0.03, and energies are extrapolated to none. At each density, rigid molecules with extended chains were packed from random starts, the learned potential PET-MAD-S with D3 relaxed and varied the best of those, and DFT relaxed the lowest few. The free molecule is the lowest of up to four conformers, with its chain extended.", "known_errors": "This kind of calculation missed our marks against measured monolayers, each of which was compared at its measured density, or else at the one with the lowest energy per molecule. For 33 layers the change of work function was off by 0.5 to 0.6 eV (69 to 87%, by the functional), mostly too negative, which is about as poor as guessing one value. Only 8 of those were measured from a clean face, and there rev-vdW-DF2 was off by 0.4 eV (56%). The tilts of 22 were off by 23° (109%), mostly too large. The thicknesses of 13 were off by 18%, and the densities of 18 by 19%, both mostly too small. The energies are unchecked. A second, harder search of 55 random layers found a packing over 0.1 eV lower for 3 of them, by up to 0.3 eV (16%). It moved their changes of work function, which depend strongly on the packing, by about 0.14 eV (12%) on average, and by up to 1.6 eV. Finer k-points moved 16 layers' energies by at most 0.02 eV (0.3% on average). The layer is a perfect crystal with at most three molecules in its cell, on a flat face. So small a cell can space the heads unevenly, which overstates a layer's crowding. A real layer has disordered chains, domains and pinholes, and may rebuild the face, as thiolates do on Cu, Ag and Au by binding adatoms. The search started from the stated form of the head, with acidic protons free to move, so another form may be lower. No barrier to forming the layer, or to its falling apart, was calculated. The energies leave out the entropy that a gas loses on binding, and any solvent, so they don't by themselves say which density forms. ", "face": {"name": "bare Cu(111)", "made": "The slab was cut from the bulk crystal, with 4 atomic layers. The lowest 2 are held at the bulk's places. It keeps the lattice constants of r²SCAN+rVV10, and was relaxed again in each layer's own cell."}, "molecule": {"formula": "C₂₀H₃₈", "smiles": "C#CCCCCCCCCCCCCCCCCCC", "R": "octadecyl"}, "equation": "R–C≡CH → RCC* + ½ H₂", "notation": "* marks what is on the face, and a negative energy is downhill from the clean face and the gas. A tilt is from the face's normal, and the thickness runs from the clean face's highest atom to each molecule's highest, both other than H, and is averaged over the cell's molecules. The change of work function is that of the vacuum level over the face, against that under the slab.", "layers": [{"molecules_per_nm²": 5.21, "area_per_molecule_Å²": 19.2, "molecules_in_the_cell": 2, "k_points": "5×10", "energy_of_the_equation_per_molecule_eV": {"rev-vdW-DF2": -2.12, "r²SCAN+rVV10": -2.47, "optB88-vdW": -2.7, "BEEF-vdW": -1.19}, "energy_per_area_in_rev-vdW-DF2_eV_per_nm²": -11.1, "change_of_work_function_eV": {"rev-vdW-DF2": -1.92, "r²SCAN+rVV10": -2.01, "optB88-vdW": -1.86, "BEEF-vdW": -1.79}, "work_function_of_the_clean_slab_eV": {"rev-vdW-DF2": 5.07, "r²SCAN+rVV10": 4.95, "optB88-vdW": 5.11, "BEEF-vdW": 4.99}, "tilt_of_each_tail_degrees": [30, 30], "thickness_Å": 22.0, "gauche_bonds_within_the_cell's_tails": 0, "each_molecule's_bonds_to_the_face_Å": ["C–Cu 1.92, C–Cu 2.13, C–Cu 2.15, C–Cu 2.28, C–Cu 2.40", "C–Cu 1.97, C–Cu 2.07, C–Cu 2.11, C–Cu 2.51"], "packings_relaxed_with_the_potential": 80, "DFT's_other_packings_above_it_eV_per_molecule": [0.02, 0.02]}, {"molecules_per_nm²": 4.55, "area_per_molecule_Å²": 22.0, "molecules_in_the_cell": 1, "k_points": "9×9", "energy_of_the_equation_per_molecule_eV": {"rev-vdW-DF2": -2.13, "r²SCAN+rVV10": -2.41, "optB88-vdW": -2.72, "BEEF-vdW": -1.32}, "energy_per_area_in_rev-vdW-DF2_eV_per_nm²": -9.7, "change_of_work_function_eV": {"rev-vdW-DF2": -1.88, "r²SCAN+rVV10": -1.96, "optB88-vdW": -1.81, "BEEF-vdW": -1.74}, "work_function_of_the_clean_slab_eV": {"rev-vdW-DF2": 5.09, "r²SCAN+rVV10": 4.96, "optB88-vdW": 5.08, "BEEF-vdW": 4.98}, "tilt_of_each_tail_degrees": [40], "thickness_Å": 19.8, "gauche_bonds_within_the_cell's_tails": 0, "each_molecule's_bonds_to_the_face_Å": ["C–Cu 1.93, C–Cu 2.11, C–Cu 2.11"], "packings_relaxed_with_the_potential": 64, "DFT's_other_packings_above_it_eV_per_molecule": [0.01, 0.02]}, {"molecules_per_nm²": 3.64, "area_per_molecule_Å²": 27.4, "molecules_in_the_cell": 1, "k_points": "7×10", "energy_of_the_equation_per_molecule_eV": {"rev-vdW-DF2": -2.18, "r²SCAN+rVV10": -2.48, "optB88-vdW": -2.74, "BEEF-vdW": -1.46}, "energy_per_area_in_rev-vdW-DF2_eV_per_nm²": -7.9, "change_of_work_function_eV": {"rev-vdW-DF2": -1.78, "r²SCAN+rVV10": -1.85, "optB88-vdW": -1.69, "BEEF-vdW": -1.65}, "work_function_of_the_clean_slab_eV": {"rev-vdW-DF2": 5.07, "r²SCAN+rVV10": 4.95, "optB88-vdW": 5.08, "BEEF-vdW": 4.99}, "tilt_of_each_tail_degrees": [51], "thickness_Å": 16.5, "gauche_bonds_within_the_cell's_tails": 0, "each_molecule's_bonds_to_the_face_Å": ["C–Cu 1.99, C–Cu 2.03, C–Cu 2.09, C–Cu 2.41"], "packings_relaxed_with_the_potential": 59, "DFT's_other_packings_above_it_eV_per_molecule": [0.02, 0.07]}], "between_the_densities": {"molecules_per_nm²_with_the_lowest_energy_per_molecule": {"rev-vdW-DF2": 3.64, "r²SCAN+rVV10": 3.64, "optB88-vdW": 3.64, "BEEF-vdW": 3.64}, "one_density_is_within_0.05_eV_of_the_lowest_in_every_method": true, "energy_of_each_added_molecule_eV": {"from 3.64 to 4.55 per nm²": {"rev-vdW-DF2": -2.0, "r²SCAN+rVV10": -2.2, "optB88-vdW": -2.6, "BEEF-vdW": -0.8}, "from 4.55 to 5.21 per nm²": {"rev-vdW-DF2": -2.1, "r²SCAN+rVV10": -2.8, "optB88-vdW": -2.6, "BEEF-vdW": -0.3}}, "note": "An added molecule's energy is a small difference between two layers, which magnifies their errors several times."}, "structure_of_one_layer": {"molecules_per_nm²": 4.55, "cell_Å": [[5.035, 0.0, 0.0], [2.518, 4.36, 0.0], [0.0, 0.0, 48.0]], "atoms_Å": ["Cu 3.78 3.63 1.00 held", "Cu 5.04 2.91 3.06 held", "Cu 6.28 2.18 5.12", "Cu 2.51 1.47 7.10", "Cu 2.52 1.45 1.00 held", "Cu 3.78 0.73 3.06 held", "Cu 5.03 -0.00 5.22", "Cu 3.75 3.66 7.28", "Cu 6.29 3.63 1.00 held", "Cu 2.52 2.91 3.06 held", "Cu 3.78 2.19 5.11", "Cu 5.02 1.44 7.25", "Cu 5.04 1.45 1.00 held", "Cu 1.26 0.73 3.06 held", "Cu 2.51 -0.01 5.11", "Cu 6.29 3.65 7.25", "C 4.89 2.98 8.69", "C 5.56 2.42 9.58", "C 6.35 1.87 10.67", "C 7.29 2.90 11.31", "C 7.98 2.34 12.55", "C 8.94 3.33 13.21", "C 9.58 2.79 14.49", "C 10.55 3.77 15.14", "C 11.17 3.24 16.44", "C 12.14 4.22 17.09", "C 12.74 3.70 18.40", "C 13.71 4.68 19.05", "C 14.30 4.16 20.36", "C 15.27 5.14 21.02", "C 15.85 4.63 22.34", "C 16.82 5.61 23.00", "C 17.38 5.09 24.33", "C 18.34 6.07 25.01", "C 18.87 5.56 26.35", "C 19.82 6.55 27.03", "H 6.94 1.00 10.30", "H 5.66 1.46 11.44", "H 8.03 3.22 10.56", "H 6.71 3.80 11.58", "H 8.53 1.42 12.28", "H 7.22 2.03 13.29", "H 8.40 4.27 13.45", "H 9.73 3.62 12.49", "H 10.12 1.84 14.26", "H 8.79 2.52 15.21", "H 11.36 4.03 14.43", "H 10.03 4.72 15.35", "H 11.69 2.29 16.23", "H 10.36 2.99 17.15", "H 11.62 5.18 17.29", "H 12.95 4.47 16.38", "H 11.93 3.46 19.11", "H 13.26 2.74 18.21", "H 13.19 5.64 19.24", "H 14.53 4.92 18.35", "H 14.82 3.20 20.18", "H 13.48 3.93 21.07", "H 14.76 6.11 21.20", "H 16.10 5.37 20.32", "H 15.03 4.40 23.04", "H 16.37 3.66 22.16", "H 17.65 5.83 22.31", "H 16.30 6.57 23.17", "H 16.54 4.86 25.02", "H 17.90 4.13 24.16", "H 19.19 6.29 24.33", "H 17.82 7.04 25.17", "H 19.39 4.60 26.19", "H 18.02 5.34 27.02", "H 20.68 6.78 26.39", "H 19.30 7.50 27.25", "H 20.20 6.15 27.98"]}, "run_times": ["rev-vdW-DF2 relaxation of a molecule in VASP, with the learned potential PET-MAD-S choosing the steps (58 atoms): 592 s on 32 vCPUs (AMD EPYC).", "single points of a molecule in VASP, in rev-vdW-DF2, optB88-vdW, BEEF-vdW (58 atoms): 453 s on 32 vCPUs (Intel Xeon).", "single points of a molecule in VASP, in r²SCAN+rVV10 (58 atoms): 410 s on 32 vCPUs (AMD EPYC).", "rev-vdW-DF2 relaxation of a molecule in VASP, with the learned potential PET-MAD-S choosing the steps (2 atoms): 160 s on 8 vCPUs (AMD EPYC).", "single points of a molecule in VASP, in rev-vdW-DF2, optB88-vdW, BEEF-vdW (2 atoms): 206 s on 8 vCPUs (AMD EPYC).", "single points of a molecule in VASP, in r²SCAN+rVV10 (2 atoms): 183 s on 8 vCPUs (AMD EPYC).", "search over packings with the learned potential PET-MAD-S and D3 (142 atoms): 820 s on 32 vCPUs (AMD EPYC).", "rev-vdW-DF2 relaxation in VASP, with the learned potential PET-MAD-S choosing the steps, 11 runs (73 to 142 atoms): 1,698 to 32,768 s each on 32 vCPUs (AMD EPYC).", "rev-vdW-DF2 relaxation in VASP, with the learned potential PET-MAD-S choosing the steps, 6 runs (16 to 28 atoms): 1,048 to 1,694 s each on 16 vCPUs (AMD EPYC, Intel Xeon).", "single points in VASP, in rev-vdW-DF2, optB88-vdW, BEEF-vdW, 3 runs (73 to 142 atoms): 1,413 to 3,205 s each on 32 vCPUs (AMD EPYC, Intel Xeon).", "single points in VASP, in r²SCAN+rVV10, 6 runs (16 to 142 atoms): 1,328 to 4,570 s each on 32 vCPUs (AMD EPYC).", "single points in VASP, in rev-vdW-DF2, with spin, 3 runs (73 to 142 atoms): 857 to 1,743 s each on 32 vCPUs (AMD EPYC).", "single points in VASP, in rev-vdW-DF2, optB88-vdW, BEEF-vdW, 3 runs (16 to 28 atoms): 2,165 to 4,387 s each on 16 vCPUs (AMD EPYC).", "search over packings with the learned potential PET-MAD-S and D3, 2 runs (73 to 77 atoms): 311 to 336 s each on 16 vCPUs (AMD EPYC, Intel Xeon)."]}